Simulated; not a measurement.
{"formula": "Fr2ThSe3", "space_group": "C2/m", "property": "relaxed structure and formation energy", "method": {"name": "r²SCAN+rVV10", "program": "our DFT code", "known_error": "On compounds with a large volume per atom in our tests, it missed measured formation enthalpies by 0.06 eV per atom and volumes by 1.7% on average."}, "notes": ["A learned potential took the relaxation's first steps, and DFT finished it. No distortion of lower symmetry was looked for, except any that an order of spins or orbitals brings, so the crystal may be unstable against one.", "The values with spin–orbit coupling rest on a further run, with no atom moved. All the others leave it out. In our tests on ThN and ThTe, the coupling raised the formation energy by 0.01 eV per atom in our DFT code, but by 0.06 and 0.03 in VASP.", "The hull is built from a list of measured and predicted phases of these elements, in the same method. Most of those were relaxed by a learned potential and then loosely by DFT, which in a few left the potential's cell as it was.", "A label such as Fr1 counts that element's sites, in the structure's order.", "The formation energy is relative to bcc Fr (a calculated form, as the solid has never been made), fcc Th and trigonal Se.", "Our list of phases has no other structure of this formula, so none was compared.", "Nearly all the compounds of Fr from which the hull is built are copies of like elements' compounds, so a missing competing phase is likelier than usual.", "The gap in r²SCAN+rVV10 is typically 20 to 30% too narrow, by our tests."], "structure": {"cell": {"a": 7.972, "b": 13.733, "c": 8.914, "beta": 107.46}, "sites": [["Fr", "2a", 0, 0, 0], ["Fr", "2d", 0, 0.5, 0.5], ["Fr", "4g", 0, 0.353, 0], ["Th", "4h", 0, 0.1681, 0.5], ["Se", "4i", 0.1718, 0, 0.6885], ["Se", "8j", 0.2343, 0.1978, 0.3024]], "relaxed_in": "r²SCAN+rVV10", "before_relaxation": {"source": "a guess, made by putting other elements into another crystal's structure, with its cell estimated from like compounds, by learned potentials and a fit to DFT's volumes", "space_group": "C2/m", "cell": {"a": 8.05, "b": 13.902, "c": 8.932, "beta": 107.97}, "sites": [["Fr", "2a", 0, 0, 0], ["Fr", "2d", 0, 0.5, 0.5], ["Fr", "4g", 0, 0.3491, 0], ["Th", "4h", 0, 0.1678, 0.5], ["Se", "4i", 0.1816, 0, 0.6932], ["Se", "8j", 0.2383, 0.1932, 0.302]]}}, "values": {"formation_energy_eV_per_atom": -1.756, "energy_above_hull_meV_per_atom": 0, "band_gap_eV": 2.69, "gap_is_direct": false, "least_direct_gap_eV": 2.73, "density_g_per_cm3": 6.53, "volume_Å3_per_atom": 38.79, "magnetic_order": "none", "formation_energy_with_spin_orbit_eV_per_atom": -1.76, "band_gap_with_spin_orbit_eV": 2.66, "least_direct_gap_with_spin_orbit_eV": 2.71, "dimensions_of_bonding": 3, "is_polar": false, "nearest_neighbours_Å": {"Th–Se": 2.94, "Fr–Se": 3.44}, "neighbours": {"Fr1": "6 Se (2 at 3.44 and 4 at 3.89 Å, the nearest two 180° apart)", "Fr2": "6 Se (2 at 3.51 and 4 at 3.57 Å) [FrSe₆ octahedron, angles 80 to 100°]", "Fr3": "6 Se (2 at 3.50, 2 at 3.78 and 2 at 3.96 Å)", "Th": "6 Se (2 at 2.94, 2 at 2.95 and 2 at 2.96 Å) [ThSe₆ octahedron, angles 77 to 103°]", "Se1": "2 Th at 2.94 Å (103° apart) and 4 Fr (1 at 3.44, 1 at 3.51 and 2 at 3.78 Å)", "Se2": "2 Th at 2.95 and 2.96 Å (101° apart) and 4 Fr at 3.50 to 3.96 Å"}, "lowest_mixture_of_other_formulas": [{"formula": "Fr2Th2Se5", "space_group": "Cmce", "share_of_atoms": 0.75, "formation_energy_eV_per_atom": -1.883, "structure_is_by_analogy": true}, {"formula": "Fr2Se", "space_group": "Pnma", "share_of_atoms": 0.25, "formation_energy_eV_per_atom": -1.234, "structure_is_by_analogy": true}], "energy_above_that_mixture_meV_per_atom": -36}, "notes_on_the_results": {"notes": ["Through its 6 Se, Th shares edges with 3 Th. That count leaves out Fr.", "The relaxed crystal is itself among the listed phases, one built by analogy with a form of Cs₂ThSe₃.", "Francium and thorium have no stable isotopes, so this crystal is radioactive.", "No moments survive from a start with parallel spins.", "The band gap is indirect, from Γ to the zone-boundary point k = (0, 1, 0). The least direct gap lies at Γ. Here k is in the reciprocal axes of the conventional cell."]}, "run_times": {"relaxation_and_ground_state": ["The learned potential PET-MAD, first guess at the structure, which DFT may not use (12 atoms): 16 s on 4 vCPUs (AMD EPYC).", "Our DFT code, r²SCAN+rVV10 single point, 2 runs (12 atoms): 38 s (16 k-points) and 43 s (3×3×3 k-mesh, spin-polarised) on 4 vCPUs.", "Our DFT code, r²SCAN+rVV10 relaxation, 2 runs (12 atoms): 45 s (3×3×3 k-mesh, 7 steps) and 58 s (100 k-points, 2 steps) on 16 vCPUs.", "Our DFT code, r²SCAN+rVV10 single point with band energies, 2 runs (12 atoms, 3×3×3 k-mesh): 19 s (bands at 21 k-points) and 34 s (bands at 65 k-points) on 16 vCPUs (Intel Xeon).", "Our DFT code, r²SCAN+rVV10+SOC single point with band energies (12 atoms, 16 k-points, bands at 9 k-points): 2.6 min on 16 vCPUs (Intel Xeon).", "Together these used 90 vCPU-minutes."]}}